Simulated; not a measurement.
{"film": "amorphous Ga₂O₃", "defect": "an added H₂ molecule", "series": "H₂ molecules in amorphous Ga₂O₃, from site to site", "method": "Plane-wave PAW DFT in our DFT code, at the one k-point (¼, ¼, ¼) and at the film's own fixed lattice. r²SCAN found the structures, with the middle of a smooth cutoff at 330 eV in the searches and then at 540 eV. HSE06, DD-PBE0 and HISS are single points at those structures, at 510 eV. DD-PBE0 has 1/ε∞ = 0.307 of exact exchange, by the film's calculated ε∞, and HISS is a double range-separated hybrid. An even number of electrons was relaxed without spin, and then tested for a lower magnetic state in r²SCAN, but in the hybrids only at saddles with a narrow gap. \"HSE06, relaxed\" is no single point, but has each structure converged again in HSE06. At each charge DFT relaxed starting structures about the site, and for a full shell that stayed there a learned potential proposed more. The lowest form at the site was taken, which needn't be the lowest in the cell. Where hops were searched, it then settled, step by step, into any lower minimum that it reaches with its electrons kept, either over less than 0.2 eV or, if that minimum is no hop away, by a way no higher than its lowest hop. Values are for the settled form unless they say otherwise. Only intact H₂ was searched, and a split pair may lie lower. Its turning is treated as a harmonic vibration, which is crude in a wide void. A hop moves an O or H by over 1.5 Å to another site, or changes what an H is bonded to. It keeps any trapped electrons at every minimum and saddle on its way, and in r²SCAN has a barrier back of at least 0.15 eV. Its barrier is r²SCAN's highest saddle over the start, with no zero-point energy or correction for images. Where it has several, those within 0.1 eV of that one were tested too, and some lower ones, as where its prefactor is large. Its rate adds the waiting time over any of them that lengthens the wait by a quarter or more in some method. An untested one may still be the slowest. A rate is along that one way, and counts no time in any minimum but the start. A hop's end may fall further. A single hop may be undone, so these aren't the activation energies of diffusion. Climbing-image nudged elastic bands (NEBs) ran towards the likeliest neighbouring minima. A saddle was sought at each hump, and any that converged was relaxed down both sides, until saddles, or NEBs with no hump, joined the two ends, or a few rounds had run. The lowest hops found are given, with each sort of end in turn. Rates are from harmonic transition-state theory with quantum modes and no thermal expansion, times Skodje and Truhlar's tunnelling factor for a parabolic barrier. A prefactor is one saddle's rate divided by exp(−barrier/kT), so it includes the zero-point energy, which the barrier leaves out. Every method's rate has r²SCAN's prefactor, in which any other mode within 15 cm⁻¹ of zero counts as 15. The modes are the whole cell's, at the lower cutoff. Structures and charges are r²SCAN's. In, Ga and Zn count as bonded to O within 2.65, 2.35 and 2.5 Å, and to H within 2.45, 2.2 and 2.25. A bond to O is broken or made if it passes that by 0.15 Å on both sides. Coordinates are in Å from the O, the vacant site, the H or the middle of two H.", "film's_making": "The film is modelled by 8 cubic, periodic and stoichiometric cells of 180 atoms, with no surface and no hydrogen of their own. A learned potential cooled each from a melt, at 10 K/ps from 1,900 to 700 K, at no pressure. r²SCAN relaxed the cells to zero pressure, though a cube keeps a shear stress of about 1 GPa, and aged them: it put a vacancy (neutral, and +2) or a proton at each O, or a hydride beside each metal atom, relaxed, undid that and relaxed again, and kept any form that was over 0.04 eV lower with no O–O or metal–metal bond. A wider search can still find lower ones. A sputtered or ALD film isn't made so, and its structure may differ.", "known_errors": "At 34 sites r²SCAN's search was repeated with twice the effort and another seed. Of their 50 lowest barriers, 37 stayed within 0.05 eV. The rest moved by a median of 24%, and three several-fold, mostly as the defect began in another form. At the full cutoff and with opposite finite differences, 12 hops' r²SCAN prefactors moved by 0.08 of a decade (root mean square; 20%), but the harmonic approximation itself wasn't tested. Converged again in cells eight times as large, in r²SCAN at the lower cutoff, 61 barriers moved by 0.10 eV (root mean square; 12% of their mean), and most where the defect rearranges the film widely. Nine more had saddles whose filled level lay over r²SCAN's conduction edge or within 0.3 eV of it, and at least four of those ionised. Even with their electrons kept at the defect, the nine fell by 25% on average (17% in HSE06 at those structures), and two by over 75%. At the same structures, 31 r²SCAN barriers differed in VASP by 0.05 eV (root mean square; 6%). Against the RPA at the same structures, 36 barriers of defects with H were on average 12% lower in r²SCAN, and 7 to 8% in HSE06 and DD-PBE0, while HISS's scattered by 12%. For 24 of bare vacancies, the root mean square difference was 5% in HSE06 and DD-PBE0, 10% in r²SCAN and 14% in HISS.", "lab_check": "We found no measured barrier or rate that is known to be this defect's, so these values are unchecked. Models of films' anneals and transistors' drift that were built on like calculations have missed their tests against measurements.", "cell": {"atoms": "Ga72 O108", "side_Å": 12.74, "film's_density_g/cm³": 5.26}, "site": "cell 3, site 82, an O that was chosen beside its cell's widest void", "charges": [{"charge": "0", "start": {"hydrogen_is": "H₂", "hydrogen": [{"nearest_O_Å": 2.196, "other_H_Å": 0.742, "Bader_charge_e": 0.0}, {"nearest_O_Å": 2.215, "other_H_Å": 0.742, "Bader_charge_e": -0.02}]}, "search": "33 relaxations at neighbouring places, 31 NEBs and 29 saddles", "hops": [{"hop": "from H₂ to one H on metal and a hydroxyl", "saddles_on_the_way": 1, "H_moves_Å": [2.5, 2.1], "film's_change": {"furthest_move": "O by 1.13 Å", "move_over_0.5_Å": "2 O", "bonds_broken": "2 Ga–O"}, "saddle": {"its_unstable_mode_moves_most": "H", "hydrogen": [{"nearest_O_Å": 2.164, "its_metals": "Ga at 1.93 Å (4 O)", "other_H_Å": 0.977, "Bader_charge_e": -0.43}, {"nearest_O_Å": 1.219, "next_O_Å": 2.57, "between_those_O_Å": 2.6, "nearest_O's_metals": "Ga at 1.83 Å (5 O), Ga at 1.90 Å (5 O)", "other_H_Å": 0.977, "Bader_charge_e": 0.41}], "atoms_within_3.5_Å_of_the_moving_H_xyz": "H 0.00 0.00 0.00; H 0.45 0.27 -0.82; O -0.25 -0.10 1.19; Ga 1.36 1.48 0.36; Ga 1.10 -1.26 1.85; Ga -1.94 0.50 1.59; O 2.34 -0.10 1.05; O 0.13 2.77 -0.75; O -2.33 1.74 0.06; Ga -1.42 2.01 -1.56; O -3.01 -0.66 0.51; O 0.92 -2.89 0.87; O -0.30 1.31 -2.88; O 2.49 1.84 -1.03; O -0.82 -2.04 -2.47; O 1.39 2.49 1.91; Ga -0.97 -0.34 -3.31", "imaginary_wavenumber_cm⁻¹": 870}, "end": {"hydrogen_is": "one H on metal and a hydroxyl", "hydrogen": [{"nearest_O_Å": 2.235, "its_metals": "Ga at 1.52 Å (3 O)", "other_H_Å": 2.522, "Bader_charge_e": -0.4}, {"nearest_O_Å": 0.969, "next_O_Å": 2.32, "between_those_O_Å": 2.62, "nearest_O's_metals": "Ga at 1.89 Å (5 O), Ga at 1.96 Å (5 O)", "other_H_Å": 2.522, "Bader_charge_e": 0.61}]}, "end_over_the_start_eV": {"r²SCAN": 0.7, "HSE06": 0.62, "DD-PBE0": 0.57, "HISS": 0.53, "HSE06, relaxed": 0.61}, "barrier_eV": {"r²SCAN": 1.18, "HSE06": 1.19, "DD-PBE0": 1.23, "HISS": 1.34, "HSE06, relaxed": 1.2}, "barrier's_range_across_methods": {"eV": 0.17, "percent_of_their_mean": 14}, "zero-point_change_eV": -0.05, "rates": {"100 °C": {"prefactor_THz": 43.0, "log10_of_the_rate_per_second": {"r²SCAN": -2.3, "HSE06": -2.5, "DD-PBE0": -2.9, "HISS": -4.5, "HSE06, relaxed": -2.5}, "range_in_decades": 2.2, "H's_rate_over_D's": 3.0}, "250 °C": {"prefactor_THz": 18.0, "log10_of_the_rate_per_second": {"r²SCAN": 1.9, "HSE06": 1.8, "DD-PBE0": 1.5, "HISS": 0.3, "HSE06, relaxed": 1.7}, "range_in_decades": 1.6, "H's_rate_over_D's": 2.4}, "400 °C": {"prefactor_THz": 11.0, "log10_of_the_rate_per_second": {"r²SCAN": 4.2, "HSE06": 4.1, "DD-PBE0": 3.9, "HISS": 3.0, "HSE06, relaxed": 4.1}, "range_in_decades": 1.2, "H's_rate_over_D's": 2.2}}}, {"hop": "from H₂ to one H on metal and a hydroxyl", "saddles_on_the_way": 1, "H_moves_Å": [1.45, 2.0], "film's_change": {"furthest_move": "O by 0.78 Å", "move_over_0.5_Å": "2 O and 1 Ga", "bonds_broken": "4 Ga–O", "bonds_made": "4 Ga–O"}, "saddle": {"its_unstable_mode_moves_most": "H", "hydrogen": [{"nearest_O_Å": 1.339, "next_O_Å": 2.59, "between_those_O_Å": 2.82, "nearest_O's_metals": "Ga at 1.85 Å (4 O), Ga at 1.91 Å (5 O)", "its_metals": "Ga at 2.09 Å (4 O)", "other_H_Å": 0.868, "Bader_charge_e": 0.34}, {"nearest_O_Å": 2.204, "its_metals": "Ga at 1.91 Å (4 O)", "other_H_Å": 0.868, "Bader_charge_e": -0.35}], "atoms_within_3.5_Å_of_the_moving_H_xyz": "H 0.00 0.00 0.00; H -0.24 0.69 0.47; O 0.50 -1.04 -0.68; Ga 1.49 0.70 1.29; O 2.32 1.09 -0.35; Ga -0.60 -2.51 -0.40; Ga 2.06 -0.43 -1.59; O -1.33 -1.38 1.93; O 2.23 -0.98 1.60; Ga -1.07 0.30 2.72; O 0.36 1.54 2.50; O 0.32 3.10 0.15; O -2.15 1.66 1.92; O -2.94 -0.70 -1.52; O 0.67 2.49 -2.26; Ga -0.78 2.99 1.61", "imaginary_wavenumber_cm⁻¹": 598}, "end": {"hydrogen_is": "one H on metal and a hydroxyl", "hydrogen": [{"nearest_O_Å": 0.988, "next_O_Å": 2.64, "between_those_O_Å": 2.9, "nearest_O's_metals": "Ga at 1.91 Å (4 O), Ga at 2.07 Å (5 O)", "other_H_Å": 1.277, "Bader_charge_e": 0.57}, {"nearest_O_Å": 2.226, "its_metals": "Ga at 1.63 Å (4 O), Ga at 1.91 Å (5 O)", "other_H_Å": 1.277, "Bader_charge_e": -0.48}]}, "end_over_the_start_eV": {"r²SCAN": 0.96, "HSE06": 0.89, "DD-PBE0": 0.9, "HISS": 0.94, "HSE06, relaxed": 0.89}, "barrier_eV": {"r²SCAN": 1.37, "HSE06": 1.35, "DD-PBE0": 1.37, "HISS": 1.43, "HSE06, relaxed": 1.36}, "barrier's_range_across_methods": {"eV": 0.07, "percent_of_their_mean": 5}, "zero-point_change_eV": -0.02, "rates": {"100 °C": {"prefactor_THz": 13.0, "log10_of_the_rate_per_second": {"r²SCAN": -5.4, "HSE06": -5.2, "DD-PBE0": -5.4, "HISS": -6.2, "HSE06, relaxed": -5.2}, "range_in_decades": 1.0, "H's_rate_over_D's": 1.8}, "250 °C": {"prefactor_THz": 9.0, "log10_of_the_rate_per_second": {"r²SCAN": -0.3, "HSE06": -0.1, "DD-PBE0": -0.3, "HISS": -0.8, "HSE06, relaxed": -0.1}, "range_in_decades": 0.7, "H's_rate_over_D's": 1.8}, "400 °C": {"prefactor_THz": 7.0, "log10_of_the_rate_per_second": {"r²SCAN": 2.6, "HSE06": 2.7, "DD-PBE0": 2.6, "HISS": 2.2, "HSE06, relaxed": 2.7}, "range_in_decades": 0.5, "H's_rate_over_D's": 1.7}}}, {"hop": "H₂ moves to another place", "saddles_on_the_way": 1, "H_moves_Å": [4.18, 3.42], "film's_change": {"furthest_move": "O by 1.05 Å", "move_over_0.5_Å": "1 O", "bonds_broken": "2 Ga–O", "bonds_made": "1 Ga–O"}, "saddle": {"its_unstable_mode_moves_most": "H", "hydrogen": [{"nearest_O_Å": 1.794, "its_metals": "Ga at 1.98 Å (4 O), Ga at 2.17 Å (5 O)", "other_H_Å": 0.755, "Bader_charge_e": 0.01}, {"nearest_O_Å": 1.889, "its_metals": "Ga at 1.93 Å (4 O)", "other_H_Å": 0.755, "Bader_charge_e": -0.03}], "atoms_within_3.5_Å_of_the_moving_H_xyz": "H 0.00 0.00 0.00; H 0.08 0.75 -0.03; O 0.14 -1.14 1.50; Ga 1.62 0.13 1.03; Ga -1.58 1.01 -1.42; O -2.23 0.67 0.32; O -0.10 2.15 -1.15; O -0.28 0.08 -2.42; O 2.30 0.72 -0.55; Ga -1.63 -0.62 1.78; Ga 1.31 1.07 -2.14; O -1.28 1.07 2.61; O 1.66 1.38 2.36; O 2.66 -1.37 1.50; O -2.76 -1.77 0.75; Ga -0.92 -1.48 -3.01", "imaginary_wavenumber_cm⁻¹": 241}, "end": {"hydrogen_is": "H₂", "hydrogen": [{"nearest_O_Å": 2.062, "its_metals": "Ga at 2.01 Å (4 O)", "other_H_Å": 0.747, "Bader_charge_e": -0.03}, {"nearest_O_Å": 1.828, "its_metals": "Ga at 2.04 Å (4 O)", "other_H_Å": 0.747, "Bader_charge_e": 0.0}]}, "end_over_the_start_eV": {"r²SCAN": 1.06, "HSE06": 1.01, "DD-PBE0": 0.97, "HISS": 0.91, "HSE06, relaxed": 1.01}, "barrier_eV": {"r²SCAN": 1.55, "HSE06": 1.49, "DD-PBE0": 1.46, "HISS": 1.42, "HSE06, relaxed": 1.49}, "barrier's_range_across_methods": {"eV": 0.13, "percent_of_their_mean": 9}, "zero-point_change_eV": 0.11, "rates": {"100 °C": {"prefactor_THz": 0.019, "log10_of_the_rate_per_second": {"r²SCAN": -10.7, "HSE06": -9.8, "DD-PBE0": -9.4, "HISS": -8.9, "HSE06, relaxed": -9.9}, "range_in_decades": 1.7, "H's_rate_over_D's": 0.8}, "250 °C": {"prefactor_THz": 0.036, "log10_of_the_rate_per_second": {"r²SCAN": -4.4, "HSE06": -3.8, "DD-PBE0": -3.5, "HISS": -3.2, "HSE06, relaxed": -3.8}, "range_in_decades": 1.2, "H's_rate_over_D's": 1.0}, "400 °C": {"prefactor_THz": 0.047, "log10_of_the_rate_per_second": {"r²SCAN": -0.9, "HSE06": -0.5, "DD-PBE0": -0.2, "HISS": 0.0, "HSE06, relaxed": -0.5}, "range_in_decades": 1.0, "H's_rate_over_D's": 1.1}}}]}], "note_on_the_runs": "A run of rough relaxations has up to four, with the time of all and the steps of the longest.", "run_times": ["rough r²SCAN relaxations of a search, in our DFT code, 9 runs (182 atoms): 75 to 661 s each on 8 vCPUs (AMD EPYC).", "rough r²SCAN bands, with their saddles and descents, in our DFT code, 31 runs (182 atoms): 128 to 1,966 s each on 8 vCPUs (AMD EPYC, Intel Xeon).", "r²SCAN saddle search and single point, in our DFT code, 3 runs (182 atoms): 272 to 347 s each on 8 vCPUs (AMD EPYC).", "single points in HSE06, DD-PBE0, HISS, with the search for lower states, in our DFT code, 6 runs (182 atoms): 35 to 66 s each on one H200.", "HSE06 saddle search and single point, in our DFT code, 3 runs (182 atoms): 27 to 32 s each on one H200.", "r²SCAN relaxation and single point, in our DFT code, 3 runs (182 atoms): 220 to 330 s each on 8 vCPUs (AMD EPYC).", "HSE06 relaxation and single point, in our DFT code, 3 runs (182 atoms): 20 to 30 s each on one H200.", "the whole cell's rough r²SCAN force constants, by finite differences, in our DFT code, 4 runs (182 atoms): 166 to 199 s each on one H200."]}